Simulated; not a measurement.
{"series": "Adsorption of trimethylsilyl compounds, Me3SiX, on Si(111), with one Cl on each top Si atom", "what_changes": "the group X", "about": "These values are gathered from the members' own records, and the series may have further members that aren't given here. A pair of members is compared in the methods that have both. The methods disagree on it if two put it in opposite orders, each by more than any stated margin, and it's otherwise too close to tell if one is within that margin. Signs are counted likewise. A percentage is null where the mean size is within the margin. Agreement between methods doesn't show that they're right.", "quantities": [{"quantity": "adsorption energy, in eV", "methods_and_checks": ["Plane-wave PAW DFT, with one adsorbate in a periodic slab's cell. A learned potential proposed the poses, r²SCAN+rVV10 relaxed the best, and the other functionals took its lowest structure, which they relaxed again on metals and left as it was elsewhere, so another form may be lower in them. Each value is for the lowest structure found in which the adsorbate stays whole, counted from the clean slab and the free adsorbate, and is negative for binding. A member that reacted in every start, or in effect in its lowest structure, is missing. Reactions weren't searched for and no barrier was calculated, so a member with no remark on a lower product may be only metastable too. Members can also differ in their cell, as each one's coverage shows, and unlike surfaces in their slab's thickness and in how fully they're ended."], "members": [{"member": "SiHMe3", "note": "0.9 per nm²; no bond to the surface; its class is unchecked against measurements", "r²SCAN+rVV10": -0.28, "rev-vdW-DF2": -0.28, "RPBE-D3": -0.3, "HSE06-D3": -0.34, "ωB97M-V": -0.33}, {"member": "SiMe4", "note": "0.9 per nm²; no bond to the surface; its class is unchecked against measurements", "r²SCAN+rVV10": -0.29, "rev-vdW-DF2": -0.29, "RPBE-D3": -0.31, "HSE06-D3": -0.35, "ωB97M-V": -0.34}, {"member": "SiMe3Cl", "note": "0.9 per nm²; no bond to the surface; its class is unchecked against measurements", "r²SCAN+rVV10": -0.31, "rev-vdW-DF2": -0.3, "RPBE-D3": -0.3, "HSE06-D3": -0.37, "ωB97M-V": -0.35}, {"member": "SiMe3(NMe2)", "note": "0.9 per nm²; no bond to the surface; its class is unchecked against measurements", "r²SCAN+rVV10": -0.45, "rev-vdW-DF2": -0.44, "RPBE-D3": -0.43, "HSE06-D3": -0.49, "ωB97M-V": -0.49}, {"member": "SiMe3(NHSiMe3)", "note": "0.9 per nm²; no bond to the surface; its class is unchecked against measurements", "r²SCAN+rVV10": -0.45, "rev-vdW-DF2": -0.44, "RPBE-D3": -0.47, "HSE06-D3": -0.55, "ωB97M-V": -0.53}], "agreement": {"margin": 0.05, "all methods": {"on_each_member's_sign": {"agree": 5, "disagree": 0}, "on_each_pair's_order": {"agree": 6, "disagree": 0, "too_close_to_tell": 4}}, "rev-vdW-DF2 against r²SCAN+rVV10": {"on_each_member's_sign": {"agree": 5, "disagree": 0}, "on_each_pair's_order": {"agree": 6, "disagree": 0, "too_close_to_tell": 4}, "mean_difference": 0.006, "mean_absolute_difference_as_percent_of_the_mean_size": 1.7, "mean_absolute_difference_in_changes_between_members_as_percent_of_their_mean_size": 6.0}, "RPBE-D3 against r²SCAN+rVV10": {"on_each_member's_sign": {"agree": 5, "disagree": 0}, "on_each_pair's_order": {"agree": 6, "disagree": 0, "too_close_to_tell": 4}, "mean_difference": -0.006, "mean_absolute_difference_as_percent_of_the_mean_size": 5.1, "mean_absolute_difference_in_changes_between_members_as_percent_of_their_mean_size": 22.0}, "HSE06-D3 against r²SCAN+rVV10": {"on_each_member's_sign": {"agree": 5, "disagree": 0}, "on_each_pair's_order": {"agree": 6, "disagree": 0, "too_close_to_tell": 4}, "mean_difference": -0.064, "mean_absolute_difference_as_percent_of_the_mean_size": 18.0, "mean_absolute_difference_in_changes_between_members_as_percent_of_their_mean_size": 24.0}, "ωB97M-V against r²SCAN+rVV10": {"on_each_member's_sign": {"agree": 5, "disagree": 0}, "on_each_pair's_order": {"agree": 6, "disagree": 0, "too_close_to_tell": 4}, "mean_difference": -0.052, "mean_absolute_difference_as_percent_of_the_mean_size": 14.6, "mean_absolute_difference_in_changes_between_members_as_percent_of_their_mean_size": 18.0}}}]}